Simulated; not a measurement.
{"reaction": "Ta(CH3)3Cl2 + AlH3 → TaH(CH3)2Cl2 + AlH2(CH3)", "what": "Exchange of ligands in the gas: CH3 on Ta changes places with H on the Al of AlH3.", "about": "One reaction of two uncharged molecules in the gas. The first is a precursor for atomic layer or chemical vapour deposition, a fragment of one or the product of its earlier exchanges, and the other a co-reactant, etchant, by-product or radical that it may meet. Such reactions run where doses overlap, and are only analogues of those on a surface. The reaction was listed by rule, so the same pair may react faster in another way, and its molecules may never have been made. Each is taken as a monomer, though some, such as BH3 and many of Al's, dimerise. Formulas show which atoms are joined, and no multiple bonds.", "method": {"program": "PySCF 2.15.1, in Gaussian basis sets with density fitting. Elements beyond Kr have scalar-relativistic core potentials, and lighter ones no relativity.", "search": "The learned potential OrbMol-v2 searched each molecule's shapes, conformers and spins. It sought the path from random guesses with the bonds half made, and by drawing the free molecules together, and followed each saddle down on both sides. Isomers of one complex are taken to interconvert freely.", "structures": "The lowest few forms of each molecule and the lowest path's saddles were relaxed in ωB97X-D3(BJ), in def2-TZVP with def2-SVP on C and H. So were that path's intermediates, and the reactants' complex and the deepest one where the potential binds them by over 34 kJ/mol, in one whole spin. That functional also gave the harmonic vibrations (by finite differences), the dipoles, the Mayer bond orders and the Hirshfeld charges, whose free atoms are spherical, spin-restricted Hartree–Fock ones.", "energies": "Single points on those structures in def2-TZVPD, with no counterpoise correction. ωB97M-V is the main method, and each molecule has the spin that is lowest in it. Open shells are unrestricted, and so is a singlet saddle, pair's complex or molecule with a partly filled d shell, where ωB97X-D3(BJ) finds that lower. Those states were tested for stability only in that functional, from which the others start. The d⁰ molecules of Cr, Ru and Os were tested too, unless a doubt says otherwise, but are taken as open shells only where all four functionals prefer that by 8 kJ/mol or more, since exact exchange favours it. Other singlet molecules are restricted and untested. r²SCAN has no exact exchange, and usually puts barriers too low. Spin–orbit coupling is left out, but for the levels of free O, OH and halogen atoms, which are from separate first-order PBE0 runs in our DFT code.", "CCSD(T)": "On restricted Hartree–Fock orbitals with a frozen core, in def2-TZVPP, plus MP2's change on going to def2-QZVPP. It isn't extrapolated to a complete basis. Transition metals' outer s and p shells, and the d shells of Ga to Br and In to I, are correlated in these valence bases with no counterpoise correction, which overbinds their saddles and complexes (by up to 26 kJ/mol, or 39%, in a few tests in MP2).", "thermal_terms": "Ideal gases at 1 bar, of rigid rotors with unscaled harmonic vibrations, each in one conformer. The entropy of modes under about 100 cm⁻¹ is damped by Grimme's formula. All the methods share these terms.", "rates": "Transition-state theory from the free reactants over each saddle, with Eckart's tunnelling. That is in series with their meeting, as hard spheres 5 Å across, and with the products' parting, by detailed balance with such a meeting (or for a single product, with its falling apart at kT/h). They're forward rates, in the limit of high pressure, with any complex in a steady state. An error of 10 kJ/mol changes one eightfold at 300 °C. The shared entropies' error can be tenfold too, and isn't in the spread."}, "known_errors": ["Against measurements on small molecules, ωB97M-V missed three of our five marks. Its reaction enthalpies are off by 7 kJ/mol on average (8%) in 27 cases with no transition metal, which passed, and by 20 (24%) in 14 with one, which missed. Its 16 rates of abstraction are off threefold on average, which passed. Its 12 other rates are off twentyfold, and their changes between like cases by 106%, which missed. The worst are its only two of transition metals: Ti(NMe2)4 with NH3 is ten million times too slow, for no known reason, and Fe(CO)4 with H2, which changes spin, 20,000 times too fast. Its 20 activation energies are off by 7 kJ/mol (42%), which missed. In that order CCSD(T), which lacks that Ti case, is off by 6%, 16%, elevenfold, eightfold and 21%. Four more cases have no calculated rate. Nearly all the rates are of silanes and germanes, and none is of Mo, W, Ru, Rh or Ir, nor of an exchange between centres, a silylation, an addition to an oxo or a transfer of O.", "In 47 random cases with a rate, most of them small, a separate search from other random starts gave one over ten times higher in 1 (2%), by 300,000 times, and over ten times lower in 2.", "DFT refines only the potential's lowest saddle for a stage, unless that fails. "], "molecules": {"Ta(CH3)3Cl2": {"spin": "singlet", "reacting_bonds": ["Ta–C 2.14 Å, order 1.10"], "charges_e": ["Ta +0.68"], "dipole_D": 0.05, "symmetry_number": 6}, "AlH3": {"spin": "singlet", "reacting_bonds": ["Al–H 1.59 Å, order 0.95"], "charges_e": ["Al +0.49"], "dipole_D": 0.0, "symmetry_number": 6}, "TaH(CH3)2Cl2": {"spin": "singlet", "reacting_bonds": ["Ta–H 1.75 Å, order 0.98"], "charges_e": ["Ta +0.63"], "dipole_D": 1.78, "symmetry_number": 2}, "AlH2(CH3)": {"spin": "singlet", "reacting_bonds": ["Al–C 1.95 Å, order 1.07"], "charges_e": ["Al +0.52"], "dipole_D": 0.82, "symmetry_number": 2}}, "reaction_enthalpy_at_298_K_kJ_mol": {"ωB97M-V": -7.8, "PW6B95-D3(BJ)": -7.6, "PBE0-D3(BJ)": -8.4, "r²SCAN-D4": -8.3, "CCSD(T)": -3.6, "range": "4.8 kJ/mol, of values near zero", "signs": "agree"}, "of_which_zero_point_kJ_mol": 3.7, "reaction_entropy_at_298_K_J_mol_K": 32.3, "ωB97M-V_reaction_free_energy_at_1_bar_kJ_mol": {"100 °C": -20.0, "200 °C": -23.3, "300 °C": -26.5, "400 °C": -29.7}, "paths": [{"whole_spin": "singlet", "tries": 64, "path": "The lowest found. A lower one may exist.", "stages": [{"no_saddle_in_DFT": "On the potential the free reactants can fall together into an intermediate with both the old and the new bonds with no barrier. ωB97X-D3(BJ) single points at 21 places on that approach, from +26 to -106 kJ/mol over those molecules in their lowest spins, rise by 5 kJ/mol, so there may be a barrier of up to about that, but a search from their top found no saddle of this reaction."}, {"saddle_between": "an intermediate with both the old and the new bonds and the products' complex, by descents in DFT", "imaginary_mode_cm-1": "122i", "enthalpy_over_the_free_reactants_at_298_K_kJ_mol": {"ωB97M-V": -46.6, "PW6B95-D3(BJ)": -52.3, "PBE0-D3(BJ)": -51.3, "r²SCAN-D4": -51.6, "CCSD(T)": -48.4, "range": "5.7 kJ/mol, 11% of their mean size", "signs": "agree"}, "of_which_zero_point_kJ_mol": 13.1, "entropy_at_298_K_J_mol_K": -157.5, "parting": ["Ta–C 2.50 Å, order 0.45", "Al–H 1.69 Å, order 0.41"], "forming": ["Ta–H 1.92 Å, order 0.48", "Al–C 2.07 Å, order 0.69"], "other_bonds_between_the_two": ["Ta–Al 2.90 Å, order 0.32"], "charge_on_the_first_reactants_atoms_e": 0.14, "structure_Å": "Ta 0.00 0.00 0.00; C -1.03 1.89 1.27; H -0.83 1.37 2.21; H -0.19 2.56 1.02; H -1.84 2.60 1.54; C 1.64 0.41 1.32; H 2.38 -0.32 0.90; H 2.08 1.41 1.24; H 1.47 0.15 2.37; C 0.45 -1.66 -1.27; H -0.46 -2.18 -1.60; H 1.03 -2.38 -0.65; H 1.05 -1.39 -2.16; Cl -1.08 -1.45 1.44; Cl 0.69 1.51 -1.60; Al -2.53 1.41 -0.07; H -3.75 0.78 0.70; H -1.72 0.16 -0.85; H -2.68 2.59 -1.12"}], "lowest_complexes_found": [{"what": "the products' complex", "enthalpy_over_the_free_reactants_at_298_K_kJ_mol": {"ωB97M-V": -113.4, "PW6B95-D3(BJ)": -121.5, "PBE0-D3(BJ)": -122.8, "r²SCAN-D4": -116.3, "range": "9.4 kJ/mol, 8% of their mean size", "signs": "agree"}, "entropy_at_298_K_J_mol_K": -145.6, "parting": ["Ta–C 4.20 Å, order 0.00", "Al–H 2.33 Å, order 0.10"], "forming": ["Ta–H 1.76 Å, order 0.87", "Al–C 1.94 Å, order 1.12"], "other_bonds_between_the_two": ["Ta–Al 2.98 Å, order 0.29", "Ta–H 1.86 Å, order 0.55", "Cl–Al 2.26 Å, order 0.66"], "charge_on_the_first_reactants_atoms_e": -0.01}, {"what": "the reactants' complex", "enthalpy_over_the_free_reactants_at_298_K_kJ_mol": {"ωB97M-V": -87.5, "PW6B95-D3(BJ)": -89.7, "PBE0-D3(BJ)": -90.3, "r²SCAN-D4": -87.1, "range": "3.2 kJ/mol, 4% of their mean size", "signs": "agree"}, "entropy_at_298_K_J_mol_K": -158.0, "parting": ["Ta–C 2.15 Å, order 1.15", "Al–H 1.68 Å, order 0.42"], "forming": ["Ta–H 1.90 Å, order 0.48", "Al–C 3.44 Å, order 0.00"], "other_bonds_between_the_two": ["Ta–Al 3.11 Å, order 0.23", "Cl–Al 2.23 Å, order 0.73"], "charge_on_the_first_reactants_atoms_e": 0.08}, {"what": "an intermediate with both the old and the new bonds", "enthalpy_over_the_free_reactants_at_298_K_kJ_mol": {"ωB97M-V": -69.6, "PW6B95-D3(BJ)": -77.5, "PBE0-D3(BJ)": -75.7, "r²SCAN-D4": -71.4, "range": "7.9 kJ/mol, 11% of their mean size", "signs": "agree"}, "entropy_at_298_K_J_mol_K": -159.5, "parting": ["Ta–C 2.39 Å, order 0.62", "Al–H 1.68 Å, order 0.40"], "forming": ["Ta–H 1.90 Å, order 0.50", "Al–C 2.10 Å, order 0.60"], "other_bonds_between_the_two": ["Ta–Al 2.84 Å, order 0.34"], "charge_on_the_first_reactants_atoms_e": 0.09}]}], "rates": {"°C": [100, 200, 300, 400], "log10_rate_constant_cm3_per_molecule_and_s": {"ωB97M-V": [-9.4, -9.6, -10.0, -10.4], "PW6B95-D3(BJ)": [-9.4, -9.4, -9.6, -10.0], "PBE0-D3(BJ)": [-9.4, -9.4, -9.7, -10.1], "r²SCAN-D4": [-9.4, -9.4, -9.7, -10.0], "CCSD(T)": [-9.4, -9.5, -9.9, -10.2], "range": [0.0, 0.2, 0.4, 0.4]}, "ωB97M-V_log10_chance_per_collision": [0.0, -0.2, -0.7, -1.1], "ωB97M-V_limited_at_300_°C_by": "a saddle", "ωB97M-V_tunnelling_factor_at_the_highest_saddle": [1.0, 1.0, 1.0, 1.0]}, "doubts": ["Some of these results are doubtful; see the notes after them."], "notes_on_the_results": {"doubts": ["A stage of the singlet path has no saddle in DFT, and its rate takes that stage to be no bottleneck.", "Its highest saddle lies below the free reactants in electronic energy, where transition-state theory overstates the rate."]}, "run_times": ["search over shapes, conformers and spins, with the learned potential OrbMol-v2, 4 runs (4 to 15 atoms): 13 to 43 s each on 4 vCPUs (AMD EPYC, Intel Xeon).", "ωB97X-D3(BJ) relaxations and vibrations, and single points in four functionals, in PySCF, 2 runs (12 to 15 atoms): 304 to 556 s each on 8 vCPUs (AMD EPYC).", "ωB97X-D3(BJ) relaxations and vibrations, and single points in four functionals, in PySCF, 2 runs (4 to 7 atoms): 15 to 45 s each on 4 vCPUs (AMD EPYC).", "search for a reaction's path, with the learned potential OrbMol-v2 (19 atoms): 703 s on 16 vCPUs (AMD EPYC).", "ωB97X-D3(BJ) single points along a path, and a saddle search from its top, in PySCF (19 atoms): 2,328 s on 8 vCPUs (AMD EPYC).", "ωB97X-D3(BJ) saddle search and vibrations, and single points in four functionals, in PySCF (19 atoms): 2,070 s on 8 vCPUs (AMD EPYC).", "ωB97X-D3(BJ) relaxation of a complex, its vibrations, and single points in four functionals, in PySCF, 3 runs (19 atoms): 1,264 to 1,624 s each on 8 vCPUs (AMD EPYC).", "CCSD(T) in a triple-zeta basis, and MP2 in that and a quadruple-zeta one, in PySCF (19 atoms): 3,709 s on 32 vCPUs (AMD EPYC).", "CCSD(T) in a triple-zeta basis, and MP2 in that and a quadruple-zeta one, in PySCF, 2 runs (12 to 15 atoms): 1,436 to 2,307 s each on 16 vCPUs (AMD EPYC).", "CCSD(T) in a triple-zeta basis, and MP2 in that and a quadruple-zeta one, in PySCF, 2 runs (4 to 7 atoms): 7 to 32 s each on 4 vCPUs (AMD EPYC)."]}